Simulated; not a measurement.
{"material": "YMgCu4", "structure_type": "space group F-43m", "space_group": "F-43m (216)", "method": "Plane-wave PAW DFT, on a perfect, fully ordered crystal. r²SCAN, PBEsol and RPBE each relaxed it at 0 K within its space group, and searched its primitive cell for a lower electronic or magnetic state. Each keeps its own lattice. The main method is r²SCAN, whose lattice and moments any further method takes, with no such search. Spin–orbit coupling is left out unless it's named. The values are thermal means at 295 K over the interpolated bands' Fermi surface, of both spins. ρλ is the resistivity times the mean free path if every state has the same path, and at equal specularity and reflection a lower one usually means that walls and grain boundaries cost less. Its mean is that of the mean conductivity. The ballistic conductance is per area of the named plane. Sheets are counted in the double-zone scheme where the space group sticks bands together. These values have no lab check of their own.", "conventional_cell_by_method": {"r²SCAN": {"a_A": 7.1682}, "PBEsol": {"a_A": 7.1202}, "RPBE": {"a_A": 7.3251}}, "primitive_cell_in_r²SCAN": {"vectors_A": [[0.0, 3.5841, 3.5841], [3.5841, 0.0, 3.5841], [3.5841, 3.5841, 0.0]], "fractional_sites": [["Y", 0.0, 0.0, 0.0], ["Mg", 0.25, 0.25, 0.25], ["Cu", 0.6236, 0.6236, 0.6236], ["Cu", 0.6236, 0.6236, 0.1291], ["Cu", 0.6236, 0.1291, 0.6236], ["Cu", 0.1291, 0.6236, 0.6236]]}, "by_method": {"r²SCAN": {"rho_lambda_1e-16_ohm_m2": 13.2, "ballistic_conductance_1e15_S_m2": {"(001)": 0.528, "(110)": 0.585, "(111)": 0.585, "mean over all planes": 0.57}, "area_of_both_spins_per_A2": 23.2, "mean_speed_1e5_m_s": 5.87, "states_per_eV_and_atom": 0.395}, "PBEsol": {"rho_lambda_1e-16_ohm_m2": 12.8, "ballistic_conductance_1e15_S_m2": {"(001)": 0.547, "(110)": 0.601, "(111)": 0.596, "mean over all planes": 0.585}, "area_of_both_spins_per_A2": 23.9, "mean_speed_1e5_m_s": 5.49, "states_per_eV_and_atom": 0.423}, "RPBE": {"rho_lambda_1e-16_ohm_m2": 13.4, "ballistic_conductance_1e15_S_m2": {"(001)": 0.52, "(110)": 0.576, "(111)": 0.579, "mean over all planes": 0.561}, "area_of_both_spins_per_A2": 22.9, "mean_speed_1e5_m_s": 5.68, "states_per_eV_and_atom": 0.428}, "r²SCAN with spin–orbit coupling": {"rho_lambda_1e-16_ohm_m2": 13.2, "ballistic_conductance_1e15_S_m2": {"(001)": 0.528, "(110)": 0.585, "(111)": 0.585, "mean over all planes": 0.569}, "area_of_both_spins_per_A2": 23.2, "mean_speed_1e5_m_s": 5.87, "states_per_eV_and_atom": 0.395}, "LAK": {"rho_lambda_1e-16_ohm_m2": 13.3, "ballistic_conductance_1e15_S_m2": {"(001)": 0.524, "(110)": 0.58, "(111)": 0.579, "mean over all planes": 0.564}, "area_of_both_spins_per_A2": 23.0, "mean_speed_1e5_m_s": 5.77, "states_per_eV_and_atom": 0.4}, "TASK": {"rho_lambda_1e-16_ohm_m2": 13.6, "ballistic_conductance_1e15_S_m2": {"(001)": 0.508, "(110)": 0.567, "(111)": 0.57, "mean over all planes": 0.551}, "area_of_both_spins_per_A2": 22.5, "mean_speed_1e5_m_s": 6.33, "states_per_eV_and_atom": 0.359}, "HSE06": {"rho_lambda_1e-16_ohm_m2": 13.0, "ballistic_conductance_1e15_S_m2": {"(001)": 0.535, "(110)": 0.592, "(111)": 0.6, "mean over all planes": 0.578}, "area_of_both_spins_per_A2": 23.6, "mean_speed_1e5_m_s": 7.06, "states_per_eV_and_atom": 0.337}}, "mean_rho_lambda": {"range_across_methods_as_percent_of_their_mean": 6.0, "over_copper's_in_the_same_functional": {"r²SCAN": 2.0, "PBEsol": 1.96, "RPBE": 1.93, "r²SCAN with spin–orbit coupling": 2.0, "LAK": 2.02, "TASK": 2.07, "HSE06": 1.97}}, "sheets_in_r²SCAN_at_0_K_with_at_least_1_percent_of_the_area": [{"copies": 1, "form": "open", "percent_of_the_area": 99.0, "mean_speed_1e5_m_s": 5.86}], "percent_of_the_projected_states_within_0.1_eV_of_the_Fermi_level_in_r²SCAN": {"Y s": 9, "Y p": 2, "Y d": 28, "Mg s": 2, "Mg p": 7, "Cu s": 13, "Cu p": 21, "Cu d": 19}, "run_times": ["r²SCAN relaxation of the crystal, with a search for lower electronic states, in the DFT code (6 atoms): 103 s on 32 vCPUs (Intel Xeon).", "PBEsol relaxation of the crystal, with a search for lower electronic states, in the DFT code (6 atoms): 22 s on 32 vCPUs (AMD EPYC).", "RPBE relaxation of the crystal, with a search for lower electronic states, in the DFT code (6 atoms): 47 s on 32 vCPUs (Intel Xeon).", "r²SCAN Fermi surface, in the DFT code (6 atoms): 24 s on 16 vCPUs (Intel Xeon).", "PBEsol Fermi surface, in the DFT code (6 atoms): 17 s on 16 vCPUs (Intel Xeon).", "RPBE Fermi surface, in the DFT code (6 atoms): 14 s on 16 vCPUs (AMD EPYC 9755).", "r²SCAN with spin–orbit coupling Fermi surface, in the DFT code (6 atoms): 36 s on 16 vCPUs (Intel Xeon 6975P-C).", "LAK Fermi surface, in the DFT code (6 atoms): 17 s on 16 vCPUs (Intel Xeon 6975P-C).", "TASK Fermi surface, in the DFT code (6 atoms): 25 s on 16 vCPUs (AMD EPYC 9755).", "HSE06 Fermi surface, in the DFT code (6 atoms): 54 s on 16 vCPUs (AMD EPYC 9755)."]}